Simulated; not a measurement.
{"formula": "CrRh4Ga3", "space_group": "R-3m", "property": "magnetocrystalline anisotropy and orbital moments", "method": {"name": "r²SCAN with spin–orbit coupling, in the projected form, by second variation, summed by tetrahedra", "program": "dft", "known_error": "On 20 ferromagnetic metals in our tests, given their measured structures and orders, it had the measured easy direction for 16 and the anisotropy constant within a factor of two for 10, but another order can reverse its sign. r²SCAN has no unique form for spins that can tilt. On 60 random magnets with small cells, in the DFT code but with smearing, older PAW data and coarser k-meshes, the spin–orbit part in its multicollinear form, which we trust less, differed from the projected form's by a median of 21%, and had the other sign for 6. In the projected form, second variation came within 10% of self-consistent runs for 56 of the 58 of those that had both."}, "notes": ["The anisotropy is for 0 K, and includes the dipolar energy. We haven't tested the orbital moments against measurements.", "An element's sites are numbered as they come in the structure.", "The remaining notes are on the crystal's structure and ground state.", "r²SCAN can give a metal moments that are too large, or that the real one lacks, and can choose the wrong order."], "caution": "The crystal's structure or ground state is in some doubt; see the notes after the results.", "structure": {"cell": {"a": 4.261, "c": 20.767}, "sites": [["Cr", "3a", 0, 0, 0], ["Rh", "6c", 0, 0, 0.1268], ["Rh", "6c", 0, 0, 0.3782], ["Ga", "3b", 0, 0, 0.5], ["Ga", "6c", 0, 0, 0.2543]], "relaxed_in": "r²SCAN", "starting_structure": "a guess, made by putting other elements into another crystal's structure, and relaxing or resizing it with learned potentials"}, "values": {"anisotropy_constant_MJ_per_m3": 0.085, "anisotropy_energy_meV_per_magnetic_atom": 0.058, "easy_axis": "[0.50 1 0.39]", "hard_axis": "a", "direction_is_clear_of_the_k_point_error": true, "orbital_moments_μB": {"spins along [0.50 1 0.39]": {"Cr": 0.019, "Rh1": 0.005, "Rh2": -0.008}, "spins along [0.50 1 −0.08]": {"Cr": 0.021, "Rh1": 0.006, "Rh2": -0.01}}}, "ground_state": {"method": "r²SCAN", "program": "dft", "energy_above_hull_meV_per_atom": 0, "magnetic_order": "antiferromagnetic"}, "notes_on_the_results": {"notes": ["In the calculated order, spins are opposed in 2/3 of the Cr–Cr pairs at 4.26 Å. The real crystal's pattern can be another.", "Spin–orbit coupling is added to the collinear state by second variation. In r²SCAN the spin moments within atomic spheres are Cr ±3.10 μB.", "The easiest direction is [0.50 1 0.39]. Spins along [0.50 1 −0.08] cost 0.058 meV per magnetic atom more, and along a, the hardest, 0.418. The barrier between the first two is K = 0.085 MJ/m³, to within about 0.039 from the k-points and how they are summed. The order has less symmetry than the crystal, and this is for the domain whose spins are reversed by the shortest step along [110] and kept by that along a.", "In meV per magnetic atom, the energy along [0.50 1 −0.08] less that along [0.50 1 0.39] is made of +0.040 from spin–orbit coupling in second variation with smearing, +0.001 from removing the smearing and +0.016 from the dipolar fields between the atoms (without a sample's shape). Half the change in each element's spin–orbit energy is Cr +0.045, Rh −0.030, Ga +0.035. That splits what two elements cause together equally between them, and would add up to the first part if second order were exact.", "Orbital moments are means over a site's atoms, projected on orthogonalised (Löwdin) atomic orbitals, in second variation, and positive where parallel to the atom's spin.", "The dipolar part is summed over the spin density of the run without spin–orbit coupling. It leaves out each atom's field on itself, taking an atom to be all the points that lie nearest to it.", "In its projected form, r²SCAN sees the spin density only along the direction that is being tested, so a tilt of the spins away from that direction has no exchange field.", "The finest k-mesh has 1,800 points. The directions' energies are summed on it by tetrahedra, which have no smearing but converge more slowly with the k-mesh. The density, the spin and orbital moments and the elements' shares have a Gaussian smearing of 0.1 eV. The PAW data and the cutoff, of 528 eV, are the defaults of the DFT code.", "The remaining notes are on the crystal's structure and ground state.", "In its magnetic order, a distortion strains the crystal by up to 0.2%, which is averaged out in the structure that is given."]}, "run_times": {"this_property": ["r²SCAN single point (16 atoms, 225 k-points, spin-polarised): 26 s on 8 vCPUs (Intel Xeon).", "NumPy and SciPy, dipolar sum over the spin density: 4 s on 8 vCPUs (Intel Xeon).", "r²SCAN single point with force-theorem magnetic anisotropy, continued from the converged state (16 atoms, 225 k-points, 1,800-point k-mesh for the non-self-consistent bands, spin-polarised): 10 min on 8 vCPUs (Intel Xeon).", "Together these used 88 vCPU-minutes."]}}